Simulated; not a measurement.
{"formula": "CeRuS3", "space_group": "Pnma", "property": "magnetic ground state among collinear orders", "method": {"name": "r²SCAN", "program": "dft", "known_error": "On compounds of Ce, Yb and the actinides in our tests, it told rightly whether a magnet has a net moment or is an antiferromagnet in 29 of 41, and gave moments to 30 of 43 that have no magnetic order. Its competing phases and elements may have used any of our builds. Put on one zero, their energies agreed within 0.13 meV per atom in nine of ten, but about one magnetic run in fifty ended in another state."}, "notes": ["r²SCAN leaves the 4f electron of trivalent Ce at the Fermi level, which can make an insulator a metal. A partly filled 4f shell has several states in r²SCAN, and a calculation can end in one that is up to 0.1 eV per atom above the lowest."], "caution": "Some of these results are doubtful; see the notes after them.", "structure": {"cell": {"a": 6.936, "b": 8.907, "c": 6.008}, "sites": [["Ce", "4c", 0.1152, 0.25, 0.4371], ["Ru", "4a", 0, 0, 0], ["S", "4c", 0.463, 0.25, 0.6397], ["S", "8d", 0.1856, 0.5544, 0.6591]], "relaxed_in": "r²SCAN", "starting_structure": "a guess, made by putting other elements into another crystal's structure, and relaxing or resizing it with learned potentials"}, "values": {"magnetic_order": "none", "kind_of_order_is_decided_in_this_method": true, "net_moment_μB_per_formula_unit": 0.0}, "ground_state": {"method": "r²SCAN", "program": "dft", "energy_above_hull_meV_per_atom": 88}, "notes_on_the_results": {"notes": ["No moments survive from a start with parallel spins.", "In r²SCAN, a gap as narrow as this crystal's is often half the real one, or less.", "Its Ce comes out tetravalent, with no moment, which is doubtful in a compound without N, O, F or Cl: in our tests Ce was trivalent in all 30 such compounds that had a gap and a measured structure, though most of their formulas ask for that. So the real crystal, if it exists, may have moments on Ce, and then a narrower gap or none, whatever the method's usual error."]}}